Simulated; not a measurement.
{"formula": "CaNi5Sn3", "space_group": "Cmcm", "property": "Bader charges", "method": {"name": "r²SCAN, with Bader's analysis of the density", "program": "our DFT code", "known_error": "In our tests on over 100 crystals, our DFT code's and VASP's mean charges of an element differed by 0.01 e in the median, and by about 0.3 e at most, in perchlorates, where our DFT code's match a calculation with all the electrons."}, "notes": ["Sites are numbered by element in the order of the structure's list, and are given only where an element's atoms differ by 0.05 e or more.", "A Bader charge is not an oxidation state: in a salt it's usually smaller, and in an alloy it also counts how the atoms share the space.", "Our own script averages the atoms' charges, and gives any maximum of the density on a bond between two like atoms of a non-metal or metalloid to those atoms.", "Electrons between the atoms, as in an electride, count as an atom's unless the density has a maximum there.", "The values leave out spin–orbit coupling."], "caution": "The crystal's structure or ground state is in some doubt; see the notes after the results.", "structure": {"cell": {"a": 4.086, "b": 13.086, "c": 11.552}, "sites": [["Ca", "4c", 0, 0.2374, 0.25], ["Ni", "4a", 0, 0, 0], ["Ni", "8f", 0, 0.1787, 0.568], ["Ni", "8f", 0, 0.4515, 0.1317], ["Sn", "4c", 0, 0.9386, 0.25], ["Sn", "8f", 0, 0.3678, 0.5604]], "relaxed_in": "r²SCAN", "starting_structure": "a guess, made by putting other elements into a known structure and scaling its cell"}, "values": {"mean_charges_e": {"Ca": 1.41, "Ni": -0.34, "Sn": 0.09}, "charges_of_unlike_sites_e": {"Ni1": -0.11, "Ni2": -0.42, "Ni3": -0.37, "Sn1": 0.21, "Sn2": 0.03}, "mean_basin_volumes_Å3": {"Ca": 14.4, "Ni": 14.4, "Sn": 22.6}}, "ground_state": {"method": "r²SCAN", "program": "our DFT code", "energy_above_hull_meV_per_atom": 85, "magnetic_order": "none"}, "notes_on_the_results": {"notes": ["The remaining notes are on the crystal's structure and ground state.", "The crystal's relaxation moved far from the starting structure."]}, "run_times": {"this_property": ["Our DFT code, r²SCAN single point with Bader charges (18 atoms, 288 k-points): 40 s on 16 vCPUs (Intel Xeon)."]}}